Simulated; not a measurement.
{"series": "Thermal ALD on D0₂₃-ZrAl₃(110) with AlCl3 and then H2", "what_changes": "the metal's precursor", "about": "These values are gathered from the members' own records, and the series may have further members that aren't given here. A pair of members is compared in the methods that have both. The methods disagree on it if two put it in opposite orders, each by more than any stated margin, and it's otherwise too close to tell if one is within that margin. Signs are counted likewise. A percentage is null where the mean size is within the margin. Agreement between methods doesn't show that they're right.", "quantities": [{"quantity": "the lowest temperature at which one dose of the precursor by itself leaves a C atom a nm² in broken ligands, in K", "methods_and_checks": ["Our own mean-field simulations of thermal ALD on one face of the film, every 25 °C from 50 to 650 °C, with rate constants from plane-wave DFT: rev-vdW-DF2's structures and vibrations, and each functional's single points. Doses are 10 Pa of the precursor for 2 s and 100 Pa of each co-reactant for 10 s. optB88-vdW is close kin to rev-vdW-DF2, and RPBE has no dispersion, which can give a molecule a false barrier to landing. The model has only the film's own surface and buries free carbon only where a quantity says so, so it can miss the decomposition that ends a real window. It assumes that by-products never return, so that an uphill cycle can run, that a dose of Si or B limits itself, and that just one layer of a compound film can react in a cycle, and mixes freely. It also assumes that H and a co-reactant's own species don't crowd the precursor's, though in DFT's layers they do. Many windows rest on that, so a note gives rev-vdW-DF2's value with shared crowding where it differs. Each cycle has its own list of steps, whose choice can change a carbon-bearing precursor's growth hundreds of times, and decide whether there is any. A full layer can jam, since a step's products need their whole size in it, which can give a false lack of growth. Growth can be very sensitive to those sizes: making one residue 7% smaller cut one cycle's a hundredfold, and giving fragments that differ only in H their own sizes, in place of one, moved some onsets by over 200 K, in several functionals alike. Growth counts as the film's where it's near its composition, the precursor doesn't go on depositing with its residues, and no one foreign solid stays favoured, with over one atom a nm² of its foreign elements on the face, through all the doses (in unlimited growth, the precursor's) of the last cycle, or of most of the last ones where they swing. One usually is after some dose, so a real film may be impure. Growth doesn't count as self-limited where a longer dose of the precursor, or of a co-reactant with Al or Zn, was found to raise the deposit steeply, to several layers. All four functionals put every checked deposition from a halide, a carbonyl or RuO4 too far uphill, by about half of its enthalpy's mean size, so a lack of growth, or etching, may be false even where they agree. This model missed our pass mark against published processes (70% of each outcome right, and temperatures within 50 K, better than guessing their median and 75% in order). So did an earlier version, whose cases guided its changes. It ran at its own doses, on flat faces, and is fitted to no case, but wasn't built blind to any. Growth counted, self-limited or not, at any temperature that the paper tried, unless one foreign solid stayed favoured. The figures are rev-vdW-DF2's. Its new cases are too few for a pass. Of 6 processes that grew the metal, it grew it in 3, but all of those are just old cases with one more dose. In 6 that grew an oxide or a nitride, it grew no metal, but nothing else either. For 7 precursors, its temperatures of decomposition were a mean 219 K from the published ones (42% of the absolute temperature; +162 K with its sign), or 120 K (23%; +40 K) if their carbon can become graphite, against 85 K for guessing their median. Many of the published ones are only upper bounds, and one is disputed. On the old cases, which are no test of the changes, it grew the metal in 19 of the 24 that did (RPBE in 4, and rev-vdW-DF2 in 2 if every adsorbate crowds every other), and wrongly in 3 of the 11 that didn't. It was off by 78 K (16%; +58 K) in 18 lowest reported temperatures of growth, against 47 K for guessing, and by 267 K (50%; +255 K) in 8 of decomposition, or 126 K (24%; +37 K) with graphite, against 86 K. Temperatures outside 50 to 650 °C count as those ends, and without graphite 9 of the 15 precursors didn't decompose below 650 °C. Most of the processes that grew the metal burn the ligands of Ru, Rh or Ir, and none confirms the model's growth from a chloride, or of a silicide or an aluminide. The model also missed our pass mark on published processes for Co, Cu, Ni, Pt, W and four nitrides, with no silicide or aluminide among them. They were listed beforehand, but the model was then changed after runs on closely related cycles, and a few weren't calculated. In rev-vdW-DF2 it grew the metal in 13 of 15 that did (7 if every adsorbate crowds every other, and 4 in RPBE), though two of those were only a Cu precursor's own decomposition. The count stayed at 13 until more of nitrogen's steps were added, which made it 14, but that came after these results had been seen, so the gain is no test. It grew the metal in just 2 of 12 more that had been set aside as poorer tests. It grew a conducting nitride in 2 of 10 that did, and only from 450 °C. Of 28 that gave an oxide, another nitride or nothing, it wrongly grew the conductor in 11 (4 with that crowding), and nothing in 14. With O₂ or O₃ as the only co-reactant, all 12 processes of Co, Cu, Ni and W really gave oxides, but it gave the metal in 7. It was off by a mean 122 K (23% of the absolute temperature; +89 K with its sign) in 11 lowest reported temperatures of growth, most of all on the nitrides, against 79 K for guessing their median. In 11 temperatures of decomposition, many only bounds and none on Cu or Ni, it was off by 264 K (51%; +264 K), or 135 K (26%; +84 K) with graphite, against 66 K. Those figures count as 650 °C the 2 that didn't grow below that, and the 7 that didn't decompose (1 with graphite)."], "members": [{"member": "Zr(CH3)2Cp2", "note": "None up to 923 K in RPBE. With shared crowding, 398 K. The precursor's carbon has no sink in the model's main runs, so any that stays shuts the face, and limits the growth by assumption. A lack of deposition by the precursor alone, or a window's upper end, is therefore no sign that it's stable. In the other limit, if its carbon can also become graphite with no barrier, which may be too easy, the precursor alone first goes on depositing at 500 °C in rev-vdW-DF2. Only bare C atoms and chains become graphite, so any other fragments can jam the face, and delay that by over 100 K.", "rev-vdW-DF2": 373.0, "r²SCAN+rVV10": 398.0, "optB88-vdW": 423.0}, {"member": "Zr(CH3O)(MeCp)2(CH3)", "note": "None up to 923 K in RPBE. With shared crowding, 423 K. The precursor's carbon has no sink in the model's main runs, so any that stays shuts the face, and limits the growth by assumption. A lack of deposition by the precursor alone, or a window's upper end, is therefore no sign that it's stable. In the other limit, if its carbon can also become graphite with no barrier, which may be too easy, the precursor alone still stops up to 650 °C in rev-vdW-DF2. Other residues, or fragments that don't reach bare C, can still shut the face, so that is no sign of stability either.", "rev-vdW-DF2": 398.0, "r²SCAN+rVV10": 398.0, "optB88-vdW": 423.0}, {"member": "Zr(N(CH3)2)3Cp", "note": "None up to 923 K in RPBE. With shared crowding, 548 K. The precursor's carbon has no sink in the model's main runs, so any that stays shuts the face, and limits the growth by assumption. A lack of deposition by the precursor alone, or a window's upper end, is therefore no sign that it's stable. In the other limit, if its carbon can also become graphite with no barrier, which may be too easy, the precursor alone first goes on depositing at 500 °C in rev-vdW-DF2. Only bare C atoms and chains become graphite, so any other fragments can jam the face, and delay that by over 100 K.", "rev-vdW-DF2": 523.0, "r²SCAN+rVV10": 548.0, "optB88-vdW": 498.0}, {"member": "Zr(N(CH3)2)4", "note": "None up to 923 K in RPBE. With shared crowding, 373 K. Any metal from the precursor by itself grows at this compound face's rates, though it would soon cover the face, so such growth may be false. The precursor's carbon has no sink in the model's main runs, so any that stays shuts the face, and limits the growth by assumption. A lack of deposition by the precursor alone, or a window's upper end, is therefore no sign that it's stable. In the other limit, if its carbon can also become graphite with no barrier, which may be too easy, the precursor alone first goes on depositing at 225 °C in rev-vdW-DF2. Only bare C atoms and chains become graphite, so any other fragments can jam the face, and delay that by over 100 K. Near or below the simulated amounts of N*, DFT's layers rebuild the face or react, so their saturation is unsure, and a real face may go on reacting.", "rev-vdW-DF2": 348.0, "r²SCAN+rVV10": 423.0, "optB88-vdW": 348.0}, {"member": "ZrCp2Cl2", "note": "None up to 923 K in RPBE. With shared crowding, 398 K. The precursor's carbon has no sink in the model's main runs, so any that stays shuts the face, and limits the growth by assumption. A lack of deposition by the precursor alone, or a window's upper end, is therefore no sign that it's stable. In the other limit, if its carbon can also become graphite with no barrier, which may be too easy, the precursor alone first goes on depositing at 375 °C in rev-vdW-DF2. Only bare C atoms and chains become graphite, so any other fragments can jam the face, and delay that by over 100 K.", "rev-vdW-DF2": 373.0, "r²SCAN+rVV10": 398.0, "optB88-vdW": 423.0}, {"member": "ZrCpCl3", "note": "None up to 923 K in RPBE. With shared crowding, 373 K. The precursor's carbon has no sink in the model's main runs, so any that stays shuts the face, and limits the growth by assumption. A lack of deposition by the precursor alone, or a window's upper end, is therefore no sign that it's stable. In the other limit, if its carbon can also become graphite with no barrier, which may be too easy, the precursor alone first goes on depositing at 450 °C in rev-vdW-DF2. Only bare C atoms and chains become graphite, so any other fragments can jam the face, and delay that by over 100 K.", "rev-vdW-DF2": 473.0, "r²SCAN+rVV10": 498.0, "optB88-vdW": 473.0}], "agreement": {"margin": 25.0, "all methods": {"on_each_member's_sign": {"agree": 6, "disagree": 0}, "on_each_pair's_order": {"agree": 8, "disagree": 0, "too_close_to_tell": 7}}, "r²SCAN+rVV10 against rev-vdW-DF2": {"on_each_member's_sign": {"agree": 6, "disagree": 0}, "on_each_pair's_order": {"agree": 9, "disagree": 0, "too_close_to_tell": 6}, "mean_difference": 29.2, "mean_absolute_difference_as_percent_of_the_mean_size": 7.0, "mean_absolute_difference_in_changes_between_members_as_percent_of_their_mean_size": 31.2}, "optB88-vdW against rev-vdW-DF2": {"on_each_member's_sign": {"agree": 6, "disagree": 0}, "on_each_pair's_order": {"agree": 9, "disagree": 0, "too_close_to_tell": 6}, "mean_difference": 16.7, "mean_absolute_difference_as_percent_of_the_mean_size": 6.0, "mean_absolute_difference_in_changes_between_members_as_percent_of_their_mean_size": 45.8}}}, {"quantity": "the lowest temperature at which the precursor by itself goes on depositing if its carbon can also become graphite with no barrier, in K", "methods_and_checks": ["Our own mean-field simulations of thermal ALD on one face of the film, every 25 °C from 50 to 650 °C, with rate constants from plane-wave DFT: rev-vdW-DF2's structures and vibrations, and each functional's single points. Doses are 10 Pa of the precursor for 2 s and 100 Pa of each co-reactant for 10 s. optB88-vdW is close kin to rev-vdW-DF2, and RPBE has no dispersion, which can give a molecule a false barrier to landing. The model has only the film's own surface and buries free carbon only where a quantity says so, so it can miss the decomposition that ends a real window. It assumes that by-products never return, so that an uphill cycle can run, that a dose of Si or B limits itself, and that just one layer of a compound film can react in a cycle, and mixes freely. It also assumes that H and a co-reactant's own species don't crowd the precursor's, though in DFT's layers they do. Many windows rest on that, so a note gives rev-vdW-DF2's value with shared crowding where it differs. Each cycle has its own list of steps, whose choice can change a carbon-bearing precursor's growth hundreds of times, and decide whether there is any. A full layer can jam, since a step's products need their whole size in it, which can give a false lack of growth. Growth can be very sensitive to those sizes: making one residue 7% smaller cut one cycle's a hundredfold, and giving fragments that differ only in H their own sizes, in place of one, moved some onsets by over 200 K, in several functionals alike. Growth counts as the film's where it's near its composition, the precursor doesn't go on depositing with its residues, and no one foreign solid stays favoured, with over one atom a nm² of its foreign elements on the face, through all the doses (in unlimited growth, the precursor's) of the last cycle, or of most of the last ones where they swing. One usually is after some dose, so a real film may be impure. Growth doesn't count as self-limited where a longer dose of the precursor, or of a co-reactant with Al or Zn, was found to raise the deposit steeply, to several layers. All four functionals put every checked deposition from a halide, a carbonyl or RuO4 too far uphill, by about half of its enthalpy's mean size, so a lack of growth, or etching, may be false even where they agree. This model missed our pass mark against published processes (70% of each outcome right, and temperatures within 50 K, better than guessing their median and 75% in order). So did an earlier version, whose cases guided its changes. It ran at its own doses, on flat faces, and is fitted to no case, but wasn't built blind to any. Growth counted, self-limited or not, at any temperature that the paper tried, unless one foreign solid stayed favoured. The figures are rev-vdW-DF2's. Its new cases are too few for a pass. Of 6 processes that grew the metal, it grew it in 3, but all of those are just old cases with one more dose. In 6 that grew an oxide or a nitride, it grew no metal, but nothing else either. For 7 precursors, its temperatures of decomposition were a mean 219 K from the published ones (42% of the absolute temperature; +162 K with its sign), or 120 K (23%; +40 K) if their carbon can become graphite, against 85 K for guessing their median. Many of the published ones are only upper bounds, and one is disputed. On the old cases, which are no test of the changes, it grew the metal in 19 of the 24 that did (RPBE in 4, and rev-vdW-DF2 in 2 if every adsorbate crowds every other), and wrongly in 3 of the 11 that didn't. It was off by 78 K (16%; +58 K) in 18 lowest reported temperatures of growth, against 47 K for guessing, and by 267 K (50%; +255 K) in 8 of decomposition, or 126 K (24%; +37 K) with graphite, against 86 K. Temperatures outside 50 to 650 °C count as those ends, and without graphite 9 of the 15 precursors didn't decompose below 650 °C. Most of the processes that grew the metal burn the ligands of Ru, Rh or Ir, and none confirms the model's growth from a chloride, or of a silicide or an aluminide. The model also missed our pass mark on published processes for Co, Cu, Ni, Pt, W and four nitrides, with no silicide or aluminide among them. They were listed beforehand, but the model was then changed after runs on closely related cycles, and a few weren't calculated. In rev-vdW-DF2 it grew the metal in 13 of 15 that did (7 if every adsorbate crowds every other, and 4 in RPBE), though two of those were only a Cu precursor's own decomposition. The count stayed at 13 until more of nitrogen's steps were added, which made it 14, but that came after these results had been seen, so the gain is no test. It grew the metal in just 2 of 12 more that had been set aside as poorer tests. It grew a conducting nitride in 2 of 10 that did, and only from 450 °C. Of 28 that gave an oxide, another nitride or nothing, it wrongly grew the conductor in 11 (4 with that crowding), and nothing in 14. With O₂ or O₃ as the only co-reactant, all 12 processes of Co, Cu, Ni and W really gave oxides, but it gave the metal in 7. It was off by a mean 122 K (23% of the absolute temperature; +89 K with its sign) in 11 lowest reported temperatures of growth, most of all on the nitrides, against 79 K for guessing their median. In 11 temperatures of decomposition, many only bounds and none on Cu or Ni, it was off by 264 K (51%; +264 K), or 135 K (26%; +84 K) with graphite, against 66 K. Those figures count as 650 °C the 2 that didn't grow below that, and the 7 that didn't decompose (1 with graphite)."], "members": [{"member": "Zr(CH3)2Cp2", "note": "No temperature can be given in RPBE. The precursor's carbon has no sink in the model's main runs, so any that stays shuts the face, and limits the growth by assumption. A lack of deposition by the precursor alone, or a window's upper end, is therefore no sign that it's stable. In the other limit, if its carbon can also become graphite with no barrier, which may be too easy, the precursor alone first goes on depositing at 500 °C in rev-vdW-DF2. Only bare C atoms and chains become graphite, so any other fragments can jam the face, and delay that by over 100 K.", "rev-vdW-DF2": 773.0, "r²SCAN+rVV10": 823.0, "optB88-vdW": 748.0}, {"member": "Zr(CH3O)(MeCp)2(CH3)", "note": "No temperature can be given in rev-vdW-DF2, r²SCAN+rVV10, optB88-vdW and RPBE. The precursor's carbon has no sink in the model's main runs, so any that stays shuts the face, and limits the growth by assumption. A lack of deposition by the precursor alone, or a window's upper end, is therefore no sign that it's stable. In the other limit, if its carbon can also become graphite with no barrier, which may be too easy, the precursor alone still stops up to 650 °C in rev-vdW-DF2. Other residues, or fragments that don't reach bare C, can still shut the face, so that is no sign of stability either."}, {"member": "Zr(N(CH3)2)3Cp", "note": "No temperature can be given in RPBE. The precursor's carbon has no sink in the model's main runs, so any that stays shuts the face, and limits the growth by assumption. A lack of deposition by the precursor alone, or a window's upper end, is therefore no sign that it's stable. In the other limit, if its carbon can also become graphite with no barrier, which may be too easy, the precursor alone first goes on depositing at 500 °C in rev-vdW-DF2. Only bare C atoms and chains become graphite, so any other fragments can jam the face, and delay that by over 100 K.", "rev-vdW-DF2": 773.0, "r²SCAN+rVV10": 823.0, "optB88-vdW": 748.0}, {"member": "Zr(N(CH3)2)4", "note": "No temperature can be given in RPBE. Any metal from the precursor by itself grows at this compound face's rates, though it would soon cover the face, so such growth may be false. The precursor's carbon has no sink in the model's main runs, so any that stays shuts the face, and limits the growth by assumption. A lack of deposition by the precursor alone, or a window's upper end, is therefore no sign that it's stable. In the other limit, if its carbon can also become graphite with no barrier, which may be too easy, the precursor alone first goes on depositing at 225 °C in rev-vdW-DF2. Only bare C atoms and chains become graphite, so any other fragments can jam the face, and delay that by over 100 K. Near or below the simulated amounts of N*, DFT's layers rebuild the face or react, so their saturation is unsure, and a real face may go on reacting.", "rev-vdW-DF2": 498.0, "r²SCAN+rVV10": 573.0, "optB88-vdW": 498.0}, {"member": "ZrCp2Cl2", "note": "No temperature can be given in RPBE. The precursor's carbon has no sink in the model's main runs, so any that stays shuts the face, and limits the growth by assumption. A lack of deposition by the precursor alone, or a window's upper end, is therefore no sign that it's stable. In the other limit, if its carbon can also become graphite with no barrier, which may be too easy, the precursor alone first goes on depositing at 375 °C in rev-vdW-DF2. Only bare C atoms and chains become graphite, so any other fragments can jam the face, and delay that by over 100 K.", "rev-vdW-DF2": 648.0, "r²SCAN+rVV10": 698.0, "optB88-vdW": 723.0}, {"member": "ZrCpCl3", "note": "No temperature can be given in RPBE. The precursor's carbon has no sink in the model's main runs, so any that stays shuts the face, and limits the growth by assumption. A lack of deposition by the precursor alone, or a window's upper end, is therefore no sign that it's stable. In the other limit, if its carbon can also become graphite with no barrier, which may be too easy, the precursor alone first goes on depositing at 450 °C in rev-vdW-DF2. Only bare C atoms and chains become graphite, so any other fragments can jam the face, and delay that by over 100 K.", "rev-vdW-DF2": 723.0, "r²SCAN+rVV10": 748.0, "optB88-vdW": 723.0}], "agreement": {"margin": 25.0, "all methods": {"on_each_member's_sign": {"agree": 5, "disagree": 0}, "on_each_pair's_order": {"agree": 4, "disagree": 0, "too_close_to_tell": 6}}, "r²SCAN+rVV10 against rev-vdW-DF2": {"on_each_member's_sign": {"agree": 5, "disagree": 0}, "on_each_pair's_order": {"agree": 9, "disagree": 0, "too_close_to_tell": 1}, "mean_difference": 50.0, "mean_absolute_difference_as_percent_of_the_mean_size": 7.3, "mean_absolute_difference_in_changes_between_members_as_percent_of_their_mean_size": 14.8}, "optB88-vdW against rev-vdW-DF2": {"on_each_member's_sign": {"agree": 5, "disagree": 0}, "on_each_pair's_order": {"agree": 4, "disagree": 0, "too_close_to_tell": 6}, "mean_difference": 5.0, "mean_absolute_difference_as_percent_of_the_mean_size": 3.7, "mean_absolute_difference_in_changes_between_members_as_percent_of_their_mean_size": 33.3}}}, {"quantity": "the width of the film's window of self-limited growth up to 400 °C, in K (25 for each temperature in it)", "methods_and_checks": ["Our own mean-field simulations of thermal ALD on one face of the film, every 25 °C from 50 to 650 °C, with rate constants from plane-wave DFT: rev-vdW-DF2's structures and vibrations, and each functional's single points. Doses are 10 Pa of the precursor for 2 s and 100 Pa of each co-reactant for 10 s. optB88-vdW is close kin to rev-vdW-DF2, and RPBE has no dispersion, which can give a molecule a false barrier to landing. The model has only the film's own surface and buries free carbon only where a quantity says so, so it can miss the decomposition that ends a real window. It assumes that by-products never return, so that an uphill cycle can run, that a dose of Si or B limits itself, and that just one layer of a compound film can react in a cycle, and mixes freely. It also assumes that H and a co-reactant's own species don't crowd the precursor's, though in DFT's layers they do. Many windows rest on that, so a note gives rev-vdW-DF2's value with shared crowding where it differs. Each cycle has its own list of steps, whose choice can change a carbon-bearing precursor's growth hundreds of times, and decide whether there is any. A full layer can jam, since a step's products need their whole size in it, which can give a false lack of growth. Growth can be very sensitive to those sizes: making one residue 7% smaller cut one cycle's a hundredfold, and giving fragments that differ only in H their own sizes, in place of one, moved some onsets by over 200 K, in several functionals alike. Growth counts as the film's where it's near its composition, the precursor doesn't go on depositing with its residues, and no one foreign solid stays favoured, with over one atom a nm² of its foreign elements on the face, through all the doses (in unlimited growth, the precursor's) of the last cycle, or of most of the last ones where they swing. One usually is after some dose, so a real film may be impure. Growth doesn't count as self-limited where a longer dose of the precursor, or of a co-reactant with Al or Zn, was found to raise the deposit steeply, to several layers. All four functionals put every checked deposition from a halide, a carbonyl or RuO4 too far uphill, by about half of its enthalpy's mean size, so a lack of growth, or etching, may be false even where they agree. This model missed our pass mark against published processes (70% of each outcome right, and temperatures within 50 K, better than guessing their median and 75% in order). So did an earlier version, whose cases guided its changes. It ran at its own doses, on flat faces, and is fitted to no case, but wasn't built blind to any. Growth counted, self-limited or not, at any temperature that the paper tried, unless one foreign solid stayed favoured. The figures are rev-vdW-DF2's. Its new cases are too few for a pass. Of 6 processes that grew the metal, it grew it in 3, but all of those are just old cases with one more dose. In 6 that grew an oxide or a nitride, it grew no metal, but nothing else either. For 7 precursors, its temperatures of decomposition were a mean 219 K from the published ones (42% of the absolute temperature; +162 K with its sign), or 120 K (23%; +40 K) if their carbon can become graphite, against 85 K for guessing their median. Many of the published ones are only upper bounds, and one is disputed. On the old cases, which are no test of the changes, it grew the metal in 19 of the 24 that did (RPBE in 4, and rev-vdW-DF2 in 2 if every adsorbate crowds every other), and wrongly in 3 of the 11 that didn't. It was off by 78 K (16%; +58 K) in 18 lowest reported temperatures of growth, against 47 K for guessing, and by 267 K (50%; +255 K) in 8 of decomposition, or 126 K (24%; +37 K) with graphite, against 86 K. Temperatures outside 50 to 650 °C count as those ends, and without graphite 9 of the 15 precursors didn't decompose below 650 °C. Most of the processes that grew the metal burn the ligands of Ru, Rh or Ir, and none confirms the model's growth from a chloride, or of a silicide or an aluminide. The model also missed our pass mark on published processes for Co, Cu, Ni, Pt, W and four nitrides, with no silicide or aluminide among them. They were listed beforehand, but the model was then changed after runs on closely related cycles, and a few weren't calculated. In rev-vdW-DF2 it grew the metal in 13 of 15 that did (7 if every adsorbate crowds every other, and 4 in RPBE), though two of those were only a Cu precursor's own decomposition. The count stayed at 13 until more of nitrogen's steps were added, which made it 14, but that came after these results had been seen, so the gain is no test. It grew the metal in just 2 of 12 more that had been set aside as poorer tests. It grew a conducting nitride in 2 of 10 that did, and only from 450 °C. Of 28 that gave an oxide, another nitride or nothing, it wrongly grew the conductor in 11 (4 with that crowding), and nothing in 14. With O₂ or O₃ as the only co-reactant, all 12 processes of Co, Cu, Ni and W really gave oxides, but it gave the metal in 7. It was off by a mean 122 K (23% of the absolute temperature; +89 K with its sign) in 11 lowest reported temperatures of growth, most of all on the nitrides, against 79 K for guessing their median. In 11 temperatures of decomposition, many only bounds and none on Cu or Ni, it was off by 264 K (51%; +264 K), or 135 K (26%; +84 K) with graphite, against 66 K. Those figures count as 650 °C the 2 that didn't grow below that, and the 7 that didn't decompose (1 with graphite)."], "members": [{"member": "Zr(CH3)2Cp2", "note": "The precursor's carbon has no sink in the model's main runs, so any that stays shuts the face, and limits the growth by assumption. A lack of deposition by the precursor alone, or a window's upper end, is therefore no sign that it's stable. In the other limit, if its carbon can also become graphite with no barrier, which may be too easy, the precursor alone first goes on depositing at 500 °C in rev-vdW-DF2. Only bare C atoms and chains become graphite, so any other fragments can jam the face, and delay that by over 100 K. In rev-vdW-DF2 at 325 to 400 °C a dose converts or removes nearly all of the main solid in the one layer within reach, so with a deeper reach it might go on.", "rev-vdW-DF2": 0.0, "r²SCAN+rVV10": 0.0, "optB88-vdW": 0.0, "RPBE": 0.0}, {"member": "Zr(CH3O)(MeCp)2(CH3)", "note": "The precursor's carbon has no sink in the model's main runs, so any that stays shuts the face, and limits the growth by assumption. A lack of deposition by the precursor alone, or a window's upper end, is therefore no sign that it's stable. In the other limit, if its carbon can also become graphite with no barrier, which may be too easy, the precursor alone still stops up to 650 °C in rev-vdW-DF2. Other residues, or fragments that don't reach bare C, can still shut the face, so that is no sign of stability either. In rev-vdW-DF2 at 325 to 400 °C a dose converts or removes nearly all of the main solid in the one layer within reach, so with a deeper reach it might go on.", "rev-vdW-DF2": 0.0, "r²SCAN+rVV10": 0.0, "optB88-vdW": 0.0, "RPBE": 0.0}, {"member": "Zr(N(CH3)2)3Cp", "note": "The precursor's carbon has no sink in the model's main runs, so any that stays shuts the face, and limits the growth by assumption. A lack of deposition by the precursor alone, or a window's upper end, is therefore no sign that it's stable. In the other limit, if its carbon can also become graphite with no barrier, which may be too easy, the precursor alone first goes on depositing at 500 °C in rev-vdW-DF2. Only bare C atoms and chains become graphite, so any other fragments can jam the face, and delay that by over 100 K. In rev-vdW-DF2 at 325 to 400 °C a dose converts or removes nearly all of the main solid in the one layer within reach, so with a deeper reach it might go on.", "rev-vdW-DF2": 0.0, "r²SCAN+rVV10": 0.0, "optB88-vdW": 0.0, "RPBE": 0.0}, {"member": "Zr(N(CH3)2)4", "note": "Any metal from the precursor by itself grows at this compound face's rates, though it would soon cover the face, so such growth may be false. The precursor's carbon has no sink in the model's main runs, so any that stays shuts the face, and limits the growth by assumption. A lack of deposition by the precursor alone, or a window's upper end, is therefore no sign that it's stable. In the other limit, if its carbon can also become graphite with no barrier, which may be too easy, the precursor alone first goes on depositing at 225 °C in rev-vdW-DF2. Only bare C atoms and chains become graphite, so any other fragments can jam the face, and delay that by over 100 K. No calculated solid limits how fast AlHCl2 can leave, so that volatility is assumed. Growth counts as self-limited at 325 °C in optB88-vdW, though it's unlimited at a lower temperature. Only thresholds tell the two apart, so it may still rise in step with the dose. Up to 400 °C the film is etched as ZrCl4 in only some functionals (350 to 400 °C in rev-vdW-DF2; 350 to 400 °C in optB88-vdW; 250 to 400 °C in RPBE), so that may be their error. In rev-vdW-DF2 at 350 to 400 °C a dose converts or removes nearly all of the main solid in the one layer within reach, so with a deeper reach it might go on. Near or below the simulated amounts of N*, DFT's layers rebuild the face or react, so their saturation is unsure, and a real face may go on reacting.", "rev-vdW-DF2": 0.0, "r²SCAN+rVV10": 0.0, "optB88-vdW": 0.0, "RPBE": 0.0}, {"member": "ZrBr4", "note": "In rev-vdW-DF2 at 325 to 400 °C a dose converts or removes nearly all of the main solid in the one layer within reach, so with a deeper reach it might go on.", "rev-vdW-DF2": 0.0, "r²SCAN+rVV10": 0.0, "optB88-vdW": 0.0, "RPBE": 0.0}, {"member": "ZrCl4", "note": "In rev-vdW-DF2 at 350 to 400 °C a dose converts or removes nearly all of the main solid in the one layer within reach, so with a deeper reach it might go on.", "rev-vdW-DF2": 0.0, "r²SCAN+rVV10": 0.0, "optB88-vdW": 0.0, "RPBE": 0.0}, {"member": "ZrCp2Cl2", "note": "The precursor's carbon has no sink in the model's main runs, so any that stays shuts the face, and limits the growth by assumption. A lack of deposition by the precursor alone, or a window's upper end, is therefore no sign that it's stable. In the other limit, if its carbon can also become graphite with no barrier, which may be too easy, the precursor alone first goes on depositing at 375 °C in rev-vdW-DF2. Only bare C atoms and chains become graphite, so any other fragments can jam the face, and delay that by over 100 K. In rev-vdW-DF2 at 350 to 400 °C a dose converts or removes nearly all of the main solid in the one layer within reach, so with a deeper reach it might go on.", "rev-vdW-DF2": 0.0, "r²SCAN+rVV10": 0.0, "optB88-vdW": 0.0, "RPBE": 0.0}, {"member": "ZrCpCl3", "note": "The precursor's carbon has no sink in the model's main runs, so any that stays shuts the face, and limits the growth by assumption. A lack of deposition by the precursor alone, or a window's upper end, is therefore no sign that it's stable. In the other limit, if its carbon can also become graphite with no barrier, which may be too easy, the precursor alone first goes on depositing at 450 °C in rev-vdW-DF2. Only bare C atoms and chains become graphite, so any other fragments can jam the face, and delay that by over 100 K. In rev-vdW-DF2 at 350 to 400 °C a dose converts or removes nearly all of the main solid in the one layer within reach, so with a deeper reach it might go on.", "rev-vdW-DF2": 0.0, "r²SCAN+rVV10": 0.0, "optB88-vdW": 0.0, "RPBE": 0.0}, {"member": "ZrF4", "note": "AlF or AlF3 or ZrF3 leaves as fast as its vapour pressure in the model allows at 400 °C in rev-vdW-DF2; 450 to 575 °C in r²SCAN+rVV10; 450 to 475 °C in optB88-vdW. That rate is an upper bound, and the pressure can be several powers of ten off, so any etching, onset or end of growth there is unsure. In rev-vdW-DF2 ZrF4's dose is over 10,000 times its vapour pressure at 50 to 225 °C, so it would probably just condense there. The model doesn't let it, so any growth there may be false. In rev-vdW-DF2 at 325 to 400 °C a dose converts or removes nearly all of the main solid in the one layer within reach, so with a deeper reach it might go on.", "rev-vdW-DF2": 0.0, "r²SCAN+rVV10": 0.0, "optB88-vdW": 0.0, "RPBE": 0.0}, {"member": "ZrI4", "note": "In rev-vdW-DF2 at 325 to 400 °C a dose converts or removes nearly all of the main solid in the one layer within reach, so with a deeper reach it might go on.", "rev-vdW-DF2": 0.0, "r²SCAN+rVV10": 0.0, "optB88-vdW": 0.0, "RPBE": 0.0}], "agreement": {"margin": 25.0, "all methods but RPBE": {"on_each_member's_sign": {"agree": 0, "disagree": 0, "too_close_to_tell": 10}, "on_each_pair's_order": {"agree": 0, "disagree": 0, "too_close_to_tell": 45}}, "all methods": {"on_each_member's_sign": {"agree": 0, "disagree": 0, "too_close_to_tell": 10}, "on_each_pair's_order": {"agree": 0, "disagree": 0, "too_close_to_tell": 45}}, "r²SCAN+rVV10 against rev-vdW-DF2": {"on_each_member's_sign": {"agree": 0, "disagree": 0, "too_close_to_tell": 10}, "on_each_pair's_order": {"agree": 0, "disagree": 0, "too_close_to_tell": 45}, "mean_difference": 0.0, "mean_absolute_difference_as_percent_of_the_mean_size": null, "mean_absolute_difference_in_changes_between_members_as_percent_of_their_mean_size": null}, "optB88-vdW against rev-vdW-DF2": {"on_each_member's_sign": {"agree": 0, "disagree": 0, "too_close_to_tell": 10}, "on_each_pair's_order": {"agree": 0, "disagree": 0, "too_close_to_tell": 45}, "mean_difference": 0.0, "mean_absolute_difference_as_percent_of_the_mean_size": null, "mean_absolute_difference_in_changes_between_members_as_percent_of_their_mean_size": null}, "RPBE against rev-vdW-DF2": {"on_each_member's_sign": {"agree": 0, "disagree": 0, "too_close_to_tell": 10}, "on_each_pair's_order": {"agree": 0, "disagree": 0, "too_close_to_tell": 45}, "mean_difference": 0.0, "mean_absolute_difference_as_percent_of_the_mean_size": null, "mean_absolute_difference_in_changes_between_members_as_percent_of_their_mean_size": null}}}]}